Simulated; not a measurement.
{"formula": "Fr4HBr3", "space_group": "Cmmm", "property": "relaxed structure and formation energy", "method": {"name": "r²SCAN+rVV10", "program": "dft", "known_error": "On compounds with a large volume per atom in our tests, it missed measured formation enthalpies by 0.06 eV per atom and volumes by 1.7% on average."}, "notes": ["The values with spin–orbit coupling rest on a further run, with no atom moved. All the others leave it out.", "The hull is built from a list of measured and predicted phases of these elements, in the same method. Most of those were relaxed by a learned potential and then loosely by DFT, which in a few left the potential's cell as it was.", "A label such as Fr1 counts that element's sites, in the structure's order.", "Our list of phases has no other structure of this formula, so none was compared.", "Nearly all the compounds of Fr from which the hull is built are copies of like elements' compounds, so a missing competing phase is likelier than usual.", "Francium has no stable isotope, so this crystal is radioactive.", "The gap in r²SCAN+rVV10 is typically 20 to 30% too narrow, by our tests."], "values": {"formation_energy_eV_per_atom": -1.489, "energy_above_hull_meV_per_atom": 62, "band_gap_eV": 3.14, "gap_is_direct": false, "least_direct_gap_eV": 3.45, "density_g_per_cm3": 5.04, "volume_Å3_per_atom": 46.61, "magnetic_order": "none", "formation_energy_with_spin_orbit_eV_per_atom": -1.49, "band_gap_with_spin_orbit_eV": 3.13, "least_direct_gap_with_spin_orbit_eV": 3.43, "dimensions_of_bonding": 3, "is_polar": false, "nearest_neighbours_Å": {"Fr–H": 3.41, "Fr–Br": 3.6}, "neighbours": {"Fr1": "2 H at 3.47 Å and 4 Br (2 at 3.60 and 2 at 3.74 Å) [FrH₂Br₄ octahedron, uneven bonds, angles 86 to 94°]", "Fr2": "1 H at 3.41 Å and 5 Br (4 at 3.61 and 1 at 3.78 Å) [FrHBr₅ octahedron, uneven bonds]", "H": "6 Fr (2 at 3.41 and 4 at 3.47 Å)", "Br1": "6 Fr (4 at 3.74 and 2 at 3.78 Å)", "Br2": "6 Fr (2 at 3.60 and 4 at 3.61 Å)"}, "lowest_mixture_of_other_formulas": [{"formula": "FrBr", "space_group": "Pm-3m", "share_of_atoms": 0.75, "formation_energy_eV_per_atom": -1.992, "structure_is_by_analogy": true}, {"formula": "FrH", "space_group": "Fm-3m", "share_of_atoms": 0.25, "formation_energy_eV_per_atom": -0.226, "structure_is_by_analogy": true}], "energy_above_that_mixture_meV_per_atom": 62}, "structure": {"cell": {"a": 10.202, "b": 14.379, "c": 5.083}, "sites": [["Fr", "4g", 0.2688, 0, 0], ["Fr", "4j", 0, 0.2631, 0.5], ["H", "2c", 0.5, 0, 0.5], ["Br", "2d", 0, 0, 0.5], ["Br", "4e", 0.25, 0.25, 0]], "relaxed_in": "r²SCAN+rVV10", "before_relaxation": {"source": "a guess, made by putting other elements into another crystal's structure, with its cell estimated from like compounds, by learned potentials and a fit to DFT's volumes", "space_group": "Cmmm", "cell": {"a": 10.348, "b": 14.615, "c": 5.175}, "sites": [["Fr", "4g", 0.2687, 0, 0], ["Fr", "4j", 0, 0.259, 0.5], ["H", "2c", 0.5, 0, 0.5], ["Br", "2d", 0, 0, 0.5], ["Br", "4e", 0.25, 0.25, 0]]}}, "notes_on_the_results": {"notes": ["DFT reaches this structure both by itself and after a learned potential has taken the relaxation's first steps. No distortion of lower symmetry was looked for, except any that an order of spins or orbitals brings, so the crystal may be unstable against one.", "The formation energy is relative to bcc Fr (a calculated form, as the solid has never been made), H₂ molecules and solid Br₂.", "The relaxed crystal is itself among the listed phases, one built by analogy with a form of Cs₄HBr₃.", "No moments survive from a start with parallel spins.", "The band gap is indirect, from the zone-boundary point k = (0.5, 0.5, 0.5) to Γ. The least direct gap lies at the zone-boundary point k = (0.5, 0.5, 0). Here k is in the reciprocal axes of the conventional cell."]}, "run_times": {"relaxation_and_ground_state": ["The learned potential PET-MAD, first guess at the structure, which DFT may not use (8 atoms): 12 s on 4 vCPUs (AMD EPYC).", "r²SCAN+rVV10 single point, 3 runs (8 atoms): from 22 s (16 k-points) to 53 s (32 k-points, spin-polarised) on 4 vCPUs (Intel Xeon), summing to 2.1 min.", "r²SCAN+rVV10 relaxation, 3 runs (8 atoms): from 49 s (16 k-points, 3 steps) to 2.1 min (32 k-points, 7 steps) on 4 vCPUs (Intel Xeon), summing to 3.9 min.", "r²SCAN+rVV10 relaxation (8 atoms, 120 k-points, 2 steps): 14 s on 16 vCPUs (AMD EPYC).", "r²SCAN+rVV10 single point with band energies, 2 runs (8 atoms, 32 k-points): 27 s (bands at 15 k-points) and 31 s (bands at 34 k-points) on 4 vCPUs (Intel Xeon).", "r²SCAN+rVV10+SOC single point with band energies (8 atoms, 16 k-points, bands at 12 k-points): 55 s on 16 vCPUs (Intel Xeon).", "Together these used 47 vCPU-minutes."]}}